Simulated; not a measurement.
{"reaction": "BBrI2 + HI → BI3 + HBr", "what": "Protolysis in the gas: the I of HI takes the place of Br on B, and that leaves with its H.", "about": "One reaction of two uncharged molecules in the gas. The first is a precursor for atomic layer or chemical vapour deposition, a fragment of one or the product of its earlier exchanges, and the other a co-reactant, etchant, by-product or radical that it may meet. Such reactions run where doses overlap, and are only analogues of those on a surface. The reaction was listed by rule, so the same pair may react faster in another way, and its molecules may never have been made. Each is taken as a monomer, though some, such as BH3 and many of Al's, dimerise. Formulas show which atoms are joined, and no multiple bonds.", "method": {"program": "PySCF 2.15.1, in Gaussian basis sets with density fitting. Elements beyond Kr have scalar-relativistic core potentials, and lighter ones no relativity.", "search": "The learned potential OrbMol-v2 searched each molecule's shapes, conformers and spins. It sought the path from random guesses with the bonds half made, and by drawing the free molecules together, and followed each saddle down on both sides. Isomers of one complex are taken to interconvert freely.", "structures": "The lowest few forms of each molecule and the lowest path's saddles were relaxed in ωB97X-D3(BJ), in def2-TZVP with def2-SVP on C and H. So were that path's intermediates, and the reactants' complex and the deepest one where the potential binds them by over 34 kJ/mol, in one whole spin. That functional also gave the harmonic vibrations (by finite differences), the dipoles, the Mayer bond orders and the Hirshfeld charges, whose free atoms are spherical, spin-restricted Hartree–Fock ones.", "energies": "Single points on those structures in def2-TZVPD, with no counterpoise correction. ωB97M-V is the main method, and each molecule has the spin that is lowest in it. Open shells are unrestricted, and so is a singlet saddle, pair's complex or molecule with a partly filled d shell, where ωB97X-D3(BJ) finds that lower. Those states were tested for stability only in that functional, from which the others start. The d⁰ molecules of Cr, Ru and Os were tested too, unless a doubt says otherwise, but are taken as open shells only where all four functionals prefer that by 8 kJ/mol or more, since exact exchange favours it. Other singlet molecules are restricted and untested. r²SCAN has no exact exchange, and usually puts barriers too low. Spin–orbit coupling is left out, but for the levels of free O, OH and halogen atoms, which are from separate first-order PBE0 runs in our DFT code.", "CCSD(T)": "On restricted Hartree–Fock orbitals with a frozen core, in def2-TZVPP, plus MP2's change on going to def2-QZVPP. It isn't extrapolated to a complete basis. Transition metals' outer s and p shells, and the d shells of Ga to Br and In to I, are correlated in these valence bases with no counterpoise correction, which overbinds their saddles and complexes (by up to 26 kJ/mol, or 39%, in a few tests in MP2).", "thermal_terms": "Ideal gases at 1 bar, of rigid rotors with unscaled harmonic vibrations, each in one conformer. The entropy of modes under about 100 cm⁻¹ is damped by Grimme's formula. All the methods share these terms.", "rates": "Transition-state theory from the free reactants over each saddle, with Eckart's tunnelling. That is in series with their meeting, as hard spheres 5 Å across, and with the products' parting, by detailed balance with such a meeting (or for a single product, with its falling apart at kT/h). They're forward rates, in the limit of high pressure, with any complex in a steady state. An error of 10 kJ/mol changes one eightfold at 300 °C. The shared entropies' error can be tenfold too, and isn't in the spread."}, "known_errors": ["Against measurements on small molecules, ωB97M-V missed three of our five marks. Its reaction enthalpies are off by 7 kJ/mol on average (8%) in 27 cases with no transition metal, which passed, and by 20 (24%) in 14 with one, which missed. Its 16 rates of abstraction are off threefold on average, which passed. Its 12 other rates are off twentyfold, and their changes between like cases by 106%, which missed. The worst are its only two of transition metals: Ti(NMe2)4 with NH3 is ten million times too slow, for no known reason, and Fe(CO)4 with H2, which changes spin, 20,000 times too fast. Its 20 activation energies are off by 7 kJ/mol (42%), which missed. In that order CCSD(T), which lacks that Ti case, is off by 6%, 16%, elevenfold, eightfold and 21%. Four more cases have no calculated rate. Nearly all the rates are of silanes and germanes, and none is of Mo, W, Ru, Rh or Ir, nor of an exchange between centres, a silylation, an addition to an oxo or a transfer of O.", "In 47 random cases with a rate, most of them small, a separate search from other random starts gave one over ten times higher in 1 (2%), by 300,000 times, and over ten times lower in 2.", "DFT refines only the potential's lowest saddle for a stage, unless that fails. "], "molecules": {"BBrI2": {"spin": "singlet", "reacting_bonds": ["B–Br 1.89 Å, order 1.37"], "charges_e": ["B +0.04"], "dipole_D": 0.14, "symmetry_number": 2}, "HI": {"spin": "singlet", "reacting_bonds": ["H–I 1.61 Å, order 0.99"], "dipole_D": 0.51, "symmetry_number": 1}, "BI3": {"spin": "singlet", "reacting_bonds": ["B–I 2.10 Å, order 1.35"], "charges_e": ["B +0.01"], "dipole_D": 0.0, "symmetry_number": 6}, "HBr": {"spin": "singlet", "reacting_bonds": ["H–Br 1.42 Å, order 0.99"], "dipole_D": 0.95, "symmetry_number": 1}}, "reaction_enthalpy_at_298_K_kJ_mol": {"ωB97M-V": 16.2, "PW6B95-D3(BJ)": 13.2, "PBE0-D3(BJ)": 12.6, "r²SCAN-D4": 14.6, "CCSD(T)": 10.7, "range": "5.5 kJ/mol, 41% of their mean size", "signs": "agree"}, "of_which_zero_point_kJ_mol": 1.0, "reaction_entropy_at_298_K_J_mol_K": -9.7, "ωB97M-V_reaction_free_energy_at_1_bar_kJ_mol": {"100 °C": 19.9, "200 °C": 21.0, "300 °C": 22.1, "400 °C": 23.3}, "paths": [{"whole_spin": "singlet", "tries": 192, "path": "The lowest found. A lower one may exist.", "stages": [{"saddle_between": "the reactants' complex and the products' complex, by descents in DFT", "imaginary_mode_cm-1": "892i", "enthalpy_over_the_free_reactants_at_298_K_kJ_mol": {"ωB97M-V": 93.3, "PW6B95-D3(BJ)": 82.3, "PBE0-D3(BJ)": 67.7, "r²SCAN-D4": 74.0, "CCSD(T)": 83.7, "range": "25.6 kJ/mol, 32% of their mean size", "signs": "agree"}, "of_which_zero_point_kJ_mol": -3.9, "entropy_at_298_K_J_mol_K": -147.2, "parting": ["B–Br 2.12 Å, order 0.87", "H–I 1.86 Å, order 0.53"], "forming": ["B–I 2.32 Å, order 0.85", "H–Br 1.71 Å, order 0.44"], "other_bonds_between_the_two": ["Br–I 3.26 Å, order 0.13"], "charge_on_the_first_reactants_atoms_e": -0.16, "structure_Å": "Br 0.00 0.00 0.00; B 0.60 0.66 1.93; I 1.84 -0.81 2.88; I -1.10 1.36 3.04; I 1.86 2.43 1.12; H 1.01 1.38 -0.16"}]}], "rates": {"°C": [100, 200, 300, 400], "log10_rate_constant_cm3_per_molecule_and_s": {"ωB97M-V": [-27.0, -24.2, -22.3, -21.0], "PW6B95-D3(BJ)": [-25.4, -23.0, -21.3, -20.1], "PBE0-D3(BJ)": [-23.4, -21.3, -20.0, -19.0], "r²SCAN-D4": [-24.3, -22.0, -20.5, -19.5], "CCSD(T)": [-25.6, -23.1, -21.4, -20.2], "range": [3.6, 2.9, 2.3, 2.0]}, "ωB97M-V_log10_chance_per_collision": [-17.3, -14.6, -12.7, -11.4], "ωB97M-V_limited_at_300_°C_by": "a saddle", "ωB97M-V_tunnelling_factor_at_the_highest_saddle": [1.7, 1.4, 1.3, 1.2]}, "run_times": ["search over shapes, conformers and spins, with the learned potential OrbMol-v2, 4 runs (2 to 4 atoms): 7 to 38 s each on 4 vCPUs (AMD EPYC, Intel Xeon).", "ωB97X-D3(BJ) relaxations and vibrations, and single points in four functionals, in PySCF, 2 runs (4 atoms): 116 to 229 s each on 8 vCPUs (AMD EPYC, Intel Xeon).", "ωB97X-D3(BJ) relaxations and vibrations, and single points in four functionals, in PySCF, 2 runs (2 atoms): 10 to 11 s each on 4 vCPUs (AMD EPYC).", "search for a reaction's path, with the learned potential OrbMol-v2, 2 runs (6 atoms): 63 to 156 s each on 16 vCPUs (AMD EPYC, Intel Xeon).", "ωB97X-D3(BJ) saddle search and vibrations, and single points in four functionals, in PySCF (6 atoms): 1,145 s on 8 vCPUs (AMD EPYC).", "CCSD(T) in a triple-zeta basis, and MP2 in that and a quadruple-zeta one, in PySCF (6 atoms): 966 s on 16 vCPUs (AMD EPYC).", "CCSD(T) in a triple-zeta basis, and MP2 in that and a quadruple-zeta one, in PySCF, 2 runs (4 atoms): 252 to 387 s each on 8 vCPUs (AMD EPYC).", "CCSD(T) in a triple-zeta basis, and MP2 in that and a quadruple-zeta one, in PySCF, 2 runs (2 atoms): 5 to 6 s each on 4 vCPUs (AMD EPYC)."]}